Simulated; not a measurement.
{"material": "P-4m2 HgCdTe₂(001) [zincblende (100)] on Fm-3m GeTe(100)", "family": "junctions of semiconductors and insulators", "design": {"substrate": "GeTe Fm-3m", "film": "HgCdTe2", "fit": 1}, "method": "One abrupt interface between two stoichiometric slabs in vacuum, at 0 K, with the film strained to the substrate. Indices are on the axes of each space group's standard setting. Each crystal was relaxed beforehand in r²SCAN+rVV10 in VASP. The learned potential PET-MAD ranked its faces and endings, and with D3 chose the arrangement, and but for magnetic metals and some other magnets set the film's thinning and inner displacements and each slab's far face, which DFT holds as they are. r²SCAN+rVV10 in our DFT code (PAW, 480 eV, dipole correction) relaxed up to 6 Å on each side of the interface, and the same atoms of each slab alone, for up to three pairs of endings. The values are those of the pair with the highest work of separation less the cost of its two cuts, which is the potential's less what the bare slabs gain in DFT. Band edges are those of the unstrained bulk crystals in HSE06, plus any spin–orbit shift from r²SCAN in VASP, lined up by the atoms' potentials in each slab's middle, and followed to the interface along any field there.", "check_against_measurements": {"summary": "The valence offsets were compared with published measurements on 103 pairs, whatever face was measured, and the conduction offsets on 40, many of them derived from measured gaps. They were 0.91 and 0.93 eV off (root mean square). Half of the valence offsets were within 0.38 eV, but 19 missed by over 1 eV, and the worst by 3.9 eV. Sorted afterwards, those with a face that is said to be made neutral by a partly filled plane, or with a warning of a field, did no better than predicting no change, and those with a gap of over 6 eV were about 1.2 eV off. The work and the dipole are unchecked. About a fifth of the library was added after this comparison: most of its magnets, ordered alloys and semimetals, every crystal of over 24 atoms, and those with Pr, Nd or a noble gas.", "properties": {"valence offset": {"bar": "missed, with a mean error in a change of 0.92 eV, against a bar of 0.35 and 1.76 for predicting no change", "least_change_taken_as_resolved": "0.95 eV"}, "conduction offset": {"bar": "missed, with a mean error in a change of 0.70 eV, against a bar of 0.35 and 1.42 for predicting no change", "least_change_taken_as_resolved": "0.95 eV"}}}, "warnings": ["Spin–orbit coupling may close or invert GeTe's gap, which these edges don't allow for, so they may be out by a few tenths of an eV.", "Spin–orbit coupling may close or invert HgCdTe₂'s gap, which these edges don't allow for, so they may be out by a few tenths of an eV.", "Under this face, HgCdTe₂'s ordered cell has planes with unlike shares of Hg and Cd, where a random alloy's are alike. So its bare levels and the values belong to this ordering and ending, and needn't be the alloy's.", "HgCdTe₂ is a small ordered cell, which stands for a crystal whose mixed atoms are usually disordered. Its gap and band edges may differ from a random one's by a few tenths of an eV.", "Nothing tests how far the two crystals would react in time, or whether this interface could be grown. Other faces, endings or oxygen contents can give very different values."], "caution": "Some of these results are doubtful; see the notes after them.", "substrate": {"formula": "GeTe", "space_group": "Fm-3m", "lattice_lengths_A": [5.945, 5.945, 5.945], "face": "(100)", "cells_in_the_ending": 1, "outer_planes_before_relaxing": "GeTe, GeTe at 3.0 Å", "on_the_relaxed_bare_face": "each element's outermost atom lies at a depth of 0.0 Å for Te and 0.2 Å for Ge", "hse06_gap_eV": 0.28, "r2scan_rvv10_gap_without_spin_orbit_coupling_eV": 0.12, "spin_orbit_coupling_included": true, "bare_ionisation_energy_eV": 4.33, "bare_electron_affinity_eV": 4.04}, "film": {"formula": "HgCdTe2", "space_group": "P-4m2", "lattice_lengths_A": [4.609, 4.609, 6.555], "face": "(001)", "cells_in_the_ending": 2, "outer_planes_before_relaxing": "Hg, Te₂ at 1.6 Å", "on_the_relaxed_bare_face": "each element's outermost atom lies at a depth of 0.0 Å for Hg, 0.1 Å for Te and 1.8 Å for Cd", "note": "The lattice lengths are the unstrained crystal's, and the bare levels the strained film's.", "hse06_gap_eV": 0.43, "r2scan_rvv10_gap_without_spin_orbit_coupling_eV": 0.29, "spin_orbit_coupling_included": true, "bare_ionisation_energy_eV": 5.11, "bare_electron_affinity_eV": 4.68}, "fit": "4 cells of HgCdTe₂(001) on 5 of GeTe(100), with [010] along [01-3], in 88.3 Å² and 144 atoms; the film is strained by +2.0% and +2.0% in the plane and −2.9% along its normal", "values": {"valence_offset_eV": -0.72, "conduction_offset_eV": -0.57, "work_of_separation_J_per_m2": 0.31, "shortest_distance_across_A": 3.22, "interface_dipole_eV": 0.06, "alignment": "a broken gap (type III), with the lower conduction edge in HgCdTe₂ and the higher valence edge in GeTe"}, "standard_errors": {"valence_offset_eV": 0.2, "conduction_offset_eV": 0.2, "interface_dipole_eV": 0.2}, "definitions": {"valence_offset_eV": "The film's valence edge less the substrate's.", "conduction_offset_eV": "The film's conduction edge less the substrate's.", "work_of_separation_J_per_m2": "The energy to part the interface into two relaxed slabs, with the film still strained.", "shortest_distance_across_A": "The shortest distance between an atom of the substrate and one of the film.", "interface_dipole_eV": "How far joining raises the film's levels against the substrate's, from where a common vacuum level puts them.", "standard_errors": "Rough allowances for tied endings, a field in a slab, charge in r²SCAN's bands or a semimetal's gap on the k-mesh. They aren't statistical, and leave out the method's own error."}, "search": ["the learned potential PET-MAD, with D3's dispersion, relaxed 32 placings, and has a work of separation of 0.28 J/m² for this one", "GeTe ends, before relaxing and in one cell of its face, in GeTe, GeTe at 3.0 Å", "HgCdTe₂(001) is made neutral by a partly filled outer plane, and ends, before relaxing and in 2 cells of its face, in Hg, Te₂ at 1.6 Å", "HgCdTe₂'s indices are on its ordered cell's axes, and its (001) is the (100) face of its parent zincblende"], "other_endings": [], "bonding": "shortest distance across 3.22 Å (Hg–Te, the film's atom first); contacts within 1.17 times their covalent radii and 0.7 Å of both atoms' shortest: none", "structure": {"cell_A": [[4.204, 8.407, 0.0], [-8.407, 4.204, 0.0], [0.0, 0.0, 60.48]], "symbols": "Ge Te Ge Te Ge Te Ge Te Ge Te Ge Te Ge Te Ge Te Ge Te Ge Te Ge Te Ge Te Ge Te Ge Te Ge Te Ge Te Ge Te Ge Te Ge Te Ge Te Ge Te Ge Te Ge Te Ge Te Ge Te Ge Te Ge Te Ge Te Ge Te Ge Te Ge Te Ge Te Ge Te Ge Te Ge Te Ge Te Ge Te Ge Te Ge Te Ge Te Hg Te Te Cd Cd Te Te Hg Hg Te Te Cd Cd Te Te Hg Hg Te Te Cd Cd Te Te Hg Hg Te Te Cd Cd Te Te Hg Hg Te Te Cd Cd Te Te Hg Hg Te Te Cd Cd Te Te Hg Hg Te Te Cd Cd Te Te Hg Hg Te Te Cd Cd Te Te Hg", "substrate_atoms": 80, "positions_from_the_learned_potential_A": [[-2.1, 6.47, 7.03], [-4.2, 4.08, 6.86], [-4.21, 4.3, 9.69], [-2.1, 6.2, 9.81], [-2.1, 6.31, 12.83], [-4.2, 4.2, 12.83], [-4.2, 4.2, 15.81], [-2.1, 6.31, 15.81], [-2.1, 6.31, 18.78], [-4.2, 4.2, 18.78], [-4.2, 4.2, 21.75], [-2.1, 6.31, 21.75], [-2.11, 6.43, 24.81], [-4.2, 4.1, 24.8], [-4.21, 4.39, 27.6], [-2.11, 6.21, 27.66], [-2.1, 10.68, 7.03], [-4.2, 8.29, 6.86], [-4.21, 8.5, 9.69], [-2.1, 10.41, 9.81], [-2.1, 10.51, 12.83], [-4.2, 8.41, 12.83], [-4.2, 8.41, 15.81], [-2.1, 10.51, 15.81], [-2.1, 10.51, 18.78], [-4.2, 8.41, 18.78], [-4.2, 8.41, 21.75], [-2.1, 10.51, 21.75], [-2.09, 10.59, 24.9], [-4.21, 8.32, 24.81], [-4.22, 8.62, 27.7], [-2.09, 10.4, 27.75], [-6.3, 6.47, 7.03], [-4.2, 12.49, 6.86], [-0.0, 0.09, 9.69], [-6.3, 6.2, 9.81], [-6.31, 6.31, 12.83], [0.0, 0.0, 12.83], [0.0, 0.0, 15.81], [-6.31, 6.31, 15.81], [-6.31, 6.31, 18.78], [0.0, 0.0, 18.78], [0.0, 0.0, 21.75], [-6.31, 6.31, 21.75], [-6.3, 6.4, 24.84], [-4.2, 12.5, 24.83], [-0.0, 0.2, 27.6], [-6.31, 6.22, 27.6], [2.1, 6.47, 7.03], [0.0, 4.08, 6.86], [-0.0, 4.3, 9.69], [2.1, 6.2, 9.81], [2.1, 6.31, 12.83], [0.0, 4.2, 12.83], [0.0, 4.2, 15.81], [2.1, 6.31, 15.81], [2.1, 6.31, 18.78], [0.0, 4.2, 18.78], [0.0, 4.2, 21.75], [2.1, 6.31, 21.75], [2.08, 6.4, 24.87], [-0.01, 4.1, 24.79], [0.0, 4.37, 27.56], [2.07, 6.23, 27.68], [-2.1, 2.27, 7.03], [0.0, 8.29, 6.86], [-0.0, 8.5, 9.69], [-2.1, 2.0, 9.81], [-2.1, 2.1, 12.83], [0.0, 8.41, 12.83], [0.0, 8.41, 15.81], [-2.1, 2.1, 15.81], [-2.1, 2.1, 18.78], [0.0, 8.41, 18.78], [0.0, 8.41, 21.75], [-2.1, 2.1, 21.75], [-2.11, 2.16, 24.89], [-0.01, 8.31, 24.78], [-0.0, 8.54, 27.69], [-2.1, 1.97, 27.7], [0.76, 9.93, 53.62], [-1.59, 11.11, 53.52], [3.13, 8.75, 53.52], [1.82, 6.78, 51.86], [-2.38, 8.88, 51.86], [-4.49, 9.92, 50.28], [-6.58, 5.73, 50.27], [0.77, 9.93, 48.67], [-3.43, 12.03, 48.67], [-1.33, 10.98, 47.08], [2.87, 8.88, 47.08], [1.82, 6.78, 45.49], [-2.38, 8.88, 45.49], [-4.49, 9.93, 43.91], [-6.59, 5.72, 43.91], [0.77, 9.93, 42.31], [-3.43, 12.03, 42.31], [-1.33, 10.98, 40.71], [2.87, 8.88, 40.71], [1.82, 6.78, 39.13], [-2.38, 8.88, 39.13], [-4.49, 9.93, 37.55], [-6.59, 5.72, 37.55], [0.77, 9.93, 35.95], [-3.43, 12.03, 35.95], [-1.34, 10.98, 34.35], [2.86, 8.83, 34.33], [1.85, 6.75, 32.7], [-2.35, 8.91, 32.73], [-4.58, 9.62, 31.06], [-6.52, 5.96, 31.22], [-3.45, 12.01, 30.7], [-5.54, 7.82, 53.62], [0.51, 4.81, 53.52], [-3.18, 6.65, 53.52], [-4.48, 4.68, 51.86], [-0.28, 2.57, 51.86], [-2.39, 3.62, 50.28], [-0.28, 7.84, 50.27], [-5.54, 7.83, 48.67], [-1.33, 5.72, 48.67], [0.77, 4.67, 47.08], [-3.43, 6.78, 47.08], [-4.49, 4.67, 45.49], [-0.28, 2.57, 45.49], [-2.38, 3.62, 43.91], [-0.28, 7.83, 43.91], [-5.54, 7.83, 42.31], [-1.33, 5.72, 42.31], [0.77, 4.67, 40.71], [-3.43, 6.78, 40.71], [-4.49, 4.67, 39.13], [-0.28, 2.57, 39.13], [-2.38, 3.62, 37.55], [-0.28, 7.83, 37.55], [-5.54, 7.83, 35.95], [-1.33, 5.72, 35.95], [0.76, 4.7, 34.32], [-3.4, 6.82, 34.34], [-4.52, 4.71, 32.84], [-0.34, 2.57, 32.81], [-2.54, 3.46, 31.19], [-0.1, 8.15, 31.02], [-1.36, 5.81, 30.84]], "relaxed_positions_A": [[-2.1, 6.47, 7.03], [-4.2, 4.08, 6.86], [-4.21, 4.3, 9.69], [-2.1, 6.2, 9.81], [-2.1, 6.31, 12.83], [-4.2, 4.2, 12.83], [-4.2, 4.2, 15.81], [-2.1, 6.31, 15.81], [-2.1, 6.31, 18.78], [-4.2, 4.2, 18.78], [-4.2, 4.2, 21.75], [-2.1, 6.31, 21.75], [-2.11, 6.44, 24.82], [-4.2, 4.15, 24.81], [-4.2, 4.38, 27.6], [-2.12, 6.27, 27.71], [-2.1, 10.68, 7.03], [-4.2, 8.29, 6.86], [-4.21, 8.5, 9.69], [-2.1, 10.41, 9.81], [-2.1, 10.51, 12.83], [-4.2, 8.41, 12.83], [-4.2, 8.41, 15.81], [-2.1, 10.51, 15.81], [-2.1, 10.51, 18.78], [-4.2, 8.41, 18.78], [-4.2, 8.41, 21.75], [-2.1, 10.51, 21.75], [-2.09, 10.6, 24.93], [-4.21, 8.38, 24.81], [-4.21, 8.62, 27.66], [-2.08, 10.47, 27.8], [-6.3, 6.47, 7.03], [-4.2, 12.49, 6.86], [-0.0, 0.09, 9.69], [-6.3, 6.2, 9.81], [-6.31, 6.31, 12.83], [0.0, 0.0, 12.83], [0.0, 0.0, 15.81], [-6.31, 6.31, 15.81], [-6.31, 6.31, 18.78], [0.0, 0.0, 18.78], [0.0, 0.0, 21.75], [-6.31, 6.31, 21.75], [-6.3, 6.42, 24.86], [-4.2, 12.55, 24.83], [0.0, 0.22, 27.6], [-6.3, 6.29, 27.63], [2.1, 6.47, 7.03], [0.0, 4.08, 6.86], [-0.0, 4.3, 9.69], [2.1, 6.2, 9.81], [2.1, 6.31, 12.83], [0.0, 4.2, 12.83], [0.0, 4.2, 15.81], [2.1, 6.31, 15.81], [2.1, 6.31, 18.78], [0.0, 4.2, 18.78], [0.0, 4.2, 21.75], [2.1, 6.31, 21.75], [2.09, 6.41, 24.9], [-0.01, 4.15, 24.8], [0.01, 4.38, 27.58], [2.07, 6.28, 27.73], [-2.1, 2.27, 7.03], [0.0, 8.29, 6.86], [-0.0, 8.5, 9.69], [-2.1, 2.0, 9.81], [-2.1, 2.1, 12.83], [0.0, 8.41, 12.83], [0.0, 8.41, 15.81], [-2.1, 2.1, 15.81], [-2.1, 2.1, 18.78], [0.0, 8.41, 18.78], [0.0, 8.41, 21.75], [-2.1, 2.1, 21.75], [-2.11, 2.18, 24.9], [-0.01, 8.36, 24.8], [0.01, 8.56, 27.67], [-2.1, 2.04, 27.73], [0.75, 9.93, 53.64], [-1.6, 11.11, 53.53], [3.12, 8.75, 53.54], [1.81, 6.78, 51.87], [-2.39, 8.88, 51.87], [-4.5, 9.92, 50.29], [-6.59, 5.73, 50.29], [0.76, 9.93, 48.69], [-3.44, 12.03, 48.69], [-1.34, 10.98, 47.09], [2.86, 8.88, 47.09], [1.81, 6.78, 45.5], [-2.39, 8.88, 45.5], [-4.49, 9.93, 43.92], [-6.59, 5.72, 43.92], [0.76, 9.93, 42.32], [-3.44, 12.03, 42.32], [-1.34, 10.98, 40.73], [2.86, 8.88, 40.73], [1.81, 6.78, 39.14], [-2.39, 8.88, 39.14], [-4.49, 9.93, 37.56], [-6.59, 5.72, 37.56], [0.76, 9.93, 35.96], [-3.44, 12.03, 35.96], [-1.36, 10.97, 34.38], [2.85, 8.82, 34.37], [1.84, 6.74, 32.71], [-2.34, 8.89, 32.72], [-4.6, 9.58, 31.09], [-6.52, 5.94, 31.25], [-3.45, 11.98, 30.75], [-5.55, 7.82, 53.64], [0.5, 4.81, 53.53], [-3.19, 6.65, 53.54], [-4.49, 4.68, 51.87], [-0.29, 2.57, 51.87], [-2.4, 3.62, 50.29], [-0.29, 7.84, 50.29], [-5.54, 7.83, 48.69], [-1.34, 5.72, 48.69], [0.76, 4.67, 47.09], [-3.44, 6.78, 47.09], [-4.49, 4.67, 45.5], [-0.29, 2.57, 45.5], [-2.39, 3.62, 43.92], [-0.29, 7.83, 43.92], [-5.54, 7.83, 42.32], [-1.34, 5.72, 42.32], [0.76, 4.67, 40.73], [-3.44, 6.78, 40.73], [-4.49, 4.67, 39.14], [-0.29, 2.57, 39.14], [-2.39, 3.62, 37.56], [-0.29, 7.83, 37.56], [-5.54, 7.83, 35.96], [-1.34, 5.72, 35.96], [0.75, 4.69, 34.36], [-3.4, 6.83, 34.37], [-4.51, 4.71, 32.87], [-0.35, 2.57, 32.83], [-2.55, 3.45, 31.22], [-0.08, 8.15, 31.06], [-1.36, 5.8, 30.8]], "largest_force_eV_per_A": 0.02}, "notes_on_the_results": {"known_limit": "Our DFT code often warns that a k-mesh, which is shifted off Γ, lacks the crystal's symmetry. For 107 bulk crystals with that warning, the HSE06 gaps were within 0.1 eV of VASP's. Its effect on the slabs is untested. ", "warnings": ["HgCdTe₂'s bare levels, and so the dipole, are those of its partly filled plane, and may be far from a real surface's. So may the line-up, where the crystals hardly bond.", "In r²SCAN's narrower gaps the two crystals' bands overlap, so charge that passes between them may make the offsets too small.", "Alone, the slab of HgCdTe₂ has rearranged, moving an atom of Hg by 1.4 Å, much as in the joined cell. Its bare levels are that slab's, and the work is measured against it."]}, "run_times": ["structure search with the learned potential PET-MAD and D3 (144 atoms): 272 s on 16 vCPUs (AMD EPYC).", "r²SCAN+rVV10 potentials and edges of a bulk crystal in our DFT code, 2 runs (2 to 4 atoms): 3 to 4 s each on 16 vCPUs (AMD EPYC).", "HSE06 band edges of a bulk crystal in our DFT code, 2 runs (2 to 4 atoms): 5 to 8 s each on 16 vCPUs (AMD EPYC).", "r²SCAN+rVV10 relaxation of a slab in our DFT code, 3 runs (64 to 144 atoms): 161 to 737 s each on 16 vCPUs (Intel Xeon).", "r²SCAN+rVV10 single point of a slab in our DFT code, 3 runs (64 to 144 atoms): 49 to 228 s each on 16 vCPUs (Intel Xeon)."]}